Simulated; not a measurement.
{"material": "amorphous Ge₄₀Sb₁₁S₄₉", "family": "chalcogenide glasses", "design": {"Ge": 40, "As": 0, "Sb": 11, "Si": 0, "Ga": 0, "chalcogens": {"S": 100}}, "nominal_atomic_percent": {"Ge": 40, "Sb": 11, "S": 49.0}, "method": "One small cell of this glass, which a learned potential quenched from the melt. r²SCAN-D3 in the DFT code relaxed the atoms without spin, in a cell whose volume the potential had set, and HSE06 was run on the result. A gap lies between a cell's highest filled and lowest empty levels at Γ. The gap without tail states leaves about four orbitals per hundred atoms out of each band. The formation energy is from the elements' crystals, with no correction. The quench is many orders of magnitude faster than any real melt's, and the glass has no hydrogen or pores, so a deposited film may be denser or lighter. This composition may crystallise or unmix when it is really melted. In tests r²SCAN-D3 lowered the potential's resting cells by 20 to 75 meV/atom, so the potential's structures are approximate.", "check_against_measurements": "None of these values has been checked against measurements.", "atoms_in_the_cell": {"Ge": 32, "S": 39, "Sb": 8}, "shows_crystalline_order": false, "formation_energy_ev_per_atom": -0.163, "r2scan_gap_ev": 1.174, "r2scan_gap_without_tail_states_ev": 1.644, "hse06_gap_ev": 1.535, "hse06_gap_without_tail_states_ev": 2.063, "relaxation": {"converged": true, "steps": 16, "energy_change_ev": -3.35, "largest_force_left_ev_per_angstrom": 0.05}, "structure_from_the_learned_potential": {"cubic_cell_side_angstrom": 12.652, "positions_angstrom": {"Ge": [[8.263, 4.026, 9.842], [11.91, 4.738, 10.852], [3.806, 1.656, 4.326], [12.059, 11.441, 4.72], [12.042, 10.044, 1.452], [5.842, 5.739, 7.699], [9.282, 8.68, 11.305], [12.29, 2.116, 11.024], [9.092, 7.134, 7.776], [6.693, 5.359, 12.611], [1.703, 0.395, 11.023], [8.154, 4.191, 5.723], [3.025, 3.765, 7.498], [2.644, 4.629, 12.553], [5.767, 1.805, 2.787], [0.1, 1.361, 7.298], [11.218, 9.983, 7.804], [11.256, 11.498, 9.866], [5.279, 0.416, 9.963], [3.299, 10.756, 8.718], [7.968, 8.389, 1.893], [10.285, 11.824, 0.813], [9.972, 5.45, 2.293], [3.947, 1.51, 8.147], [11.159, 6.366, 8.989], [5.325, 2.188, 11.903], [7.881, 2.419, 3.97], [8.144, 6.687, 5.376], [8.371, 11.791, 2.541], [1.848, 0.153, 3.734], [12.047, 5.369, 0.687], [8.72, 2.248, 0.415]], "S": [[6.883, 11.946, 8.863], [3.794, 5.657, 8.536], [1.966, 0.169, 8.547], [7.677, 6.316, 2.735], [9.926, 3.815, 7.081], [0.857, 3.413, 8.129], [2.407, 11.718, 1.839], [11.382, 9.652, 3.636], [4.726, 0.525, 6.187], [1.718, 4.881, 3.873], [6.665, 8.786, 0.108], [7.715, 9.825, 3.556], [8.976, 4.487, 12.13], [10.605, 11.699, 6.352], [0.687, 7.217, 1.16], [3.92, 11.37, 10.848], [10.94, 1.325, 0.154], [0.791, 3.593, 0.901], [11.141, 1.087, 9.246], [12.285, 0.656, 3.517], [11.686, 8.153, 10.386], [1.531, 11.192, 5.341], [10.788, 6.369, 4.261], [10.029, 8.434, 0.928], [1.936, 8.982, 8.459], [3.187, 2.703, 11.225], [5.543, 3.54, 1.296], [0.364, 11.103, 11.194], [6.041, 4.014, 10.672], [8.975, 9.337, 8.064], [8.593, 0.354, 4.447], [1.457, 5.511, 10.569], [12.543, 6.642, 7.249], [4.272, 6.851, 2.193], [7.45, 6.381, 9.245], [9.461, 11.166, 11.352], [9.538, 3.114, 2.549], [6.372, 3.649, 7.052], [5.929, 7.177, 6.005]], "Sb": [[4.219, 8.682, 0.601], [6.129, 12.368, 1.169], [1.548, 8.156, 10.781], [11.89, 4.74, 5.808], [3.836, 4.272, 4.956], [5.523, 10.883, 7.127], [4.43, 10.66, 2.765], [2.055, 7.253, 3.258]]}}, "structure_relaxed_by_dft": {"cubic_cell_side_angstrom": 12.652, "positions_angstrom": {"Ge": [[8.18, 4.15, 9.83], [12.095, 4.692, 11.214], [3.696, 1.683, 4.208], [12.018, 11.503, 4.824], [11.875, 9.708, 1.653], [5.724, 5.812, 7.756], [9.172, 8.926, 10.732], [12.544, 2.061, 11.114], [9.051, 6.942, 7.863], [6.578, 5.426, 12.622], [1.951, 0.414, 11.473], [8.006, 4.266, 5.658], [3.1, 3.646, 7.597], [3.02, 4.878, 12.062], [5.623, 1.795, 2.608], [0.356, 1.198, 7.461], [11.341, 9.884, 7.675], [11.359, 11.43, 9.754], [6.115, 12.651, 9.852], [3.371, 10.839, 8.669], [7.947, 8.432, 1.837], [10.435, 11.819, 0.702], [9.955, 5.614, 2.192], [4.147, 1.739, 8.922], [11.019, 6.02, 9.206], [5.53, 2.189, 11.943], [7.665, 2.433, 3.911], [8.12, 6.883, 5.306], [8.265, 11.917, 2.343], [1.8, 0.118, 3.705], [12.381, 4.756, 1.163], [8.728, 2.426, 0.401]], "S": [[6.855, 11.774, 7.868], [3.638, 5.682, 8.498], [2.215, 0.249, 8.947], [7.524, 6.358, 2.518], [9.754, 3.456, 6.834], [0.948, 3.351, 8.213], [2.282, 11.6, 1.867], [11.209, 9.7, 3.867], [4.552, 0.846, 6.125], [1.609, 5.066, 4.157], [6.627, 8.811, 0.041], [7.67, 9.923, 3.44], [8.868, 4.653, 12.143], [10.686, 11.847, 6.526], [0.464, 7.021, 1.309], [4.586, 11.003, 10.521], [10.964, 1.497, 0.182], [1.679, 3.619, 0.818], [11.382, 1.075, 9.289], [12.28, 0.704, 3.569], [11.49, 7.988, 10.465], [1.575, 11.282, 5.394], [10.788, 6.185, 4.317], [9.963, 8.449, 0.905], [2.025, 9.054, 8.593], [3.327, 2.548, 11.024], [5.275, 3.604, 1.231], [0.289, 11.059, 11.312], [5.969, 3.998, 10.566], [9.085, 9.222, 8.28], [8.435, 0.367, 4.335], [1.376, 5.726, 10.567], [12.303, 6.391, 7.378], [4.156, 6.79, 2.203], [7.3, 6.443, 9.37], [9.474, 11.313, 11.141], [9.344, 3.211, 2.539], [6.32, 3.741, 7.134], [5.909, 7.313, 6.197]], "Sb": [[4.255, 8.742, 0.707], [5.969, 12.308, 1.027], [1.243, 8.531, 10.921], [11.772, 4.501, 5.806], [3.759, 4.254, 5.027], [5.022, 11.077, 6.479], [4.43, 10.708, 2.81], [1.958, 7.313, 3.235]]}}, "run_times": ["a learned potential's quench at 0.5 K/ps in LAMMPS, 4 melts to a run, 4 runs (400 atoms): 6,328 to 6,832 s each on 4 vCPUs (AMD EPYC).", "a learned potential's quench of 6 small cells in LAMMPS (79 atoms): 219 s on 4 vCPUs (AMD EPYC).", "r²SCAN-D3 relaxation, 6 runs (77 to 82 atoms): 95 to 234 s each on 16 vCPUs (Intel Xeon).", "r²SCAN-D3 single point, 6 runs (77 to 82 atoms): 8 to 20 s each on 16 vCPUs (Intel Xeon).", "HSE06 single point, 6 runs (77 to 82 atoms): 19 to 39 s each on 16 vCPUs (Intel Xeon)."]}